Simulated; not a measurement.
{"formula": "Sc2Rh4GaGe", "space_group": "P4/mmm", "property": "orbital make-up of the electronic states", "method": {"name": "r²SCAN, with Löwdin's projections of the states", "program": "our DFT code", "known_error": "In our tests on 61 crystals, our DFT code and VASP agreed within 0.05 eV on a centre and 1 point on a share nine times in ten, but another choice of orbitals often changes a share by 10 to 60% of itself, and typically moves a centre by 0.1 eV, or by 0.3 for an early metal's d and 0.7 for a metal's p."}, "notes": ["Our DFT code projects the states on free atoms' orbitals, made orthogonal by Löwdin's method, and our own script averages over energy, so counts and shares are approximate.", "A shell's centre is the mean energy of the middle 80% of its filled states, over all its element's atoms, and its marks are the means around their 10% and 90% points. Its count includes its share of the bonds, so a formally empty shell has one too.", "Energies are from the Fermi level, and states are counted down to −12 eV, or −17 for Sc 3d, Ga 4s, Ga 4p, Ge 4s and Ge 4p. A shell may have gaps between its marks, so its centre is a mean and needn't be a level. Weight in a distant band can pull a mark far out, and the centre too.", "Densities of states are of both spins, and are converged to about 5%, except beside narrow peaks and in dips. Those at the Fermi level are averaged over about 0.1 eV, so beside a steep edge they take in its tail.", "The rest of the states lies in shells that aren't named, such as most elements' outer s, or in no orbital, as between the atoms. Most metals' empty p shells aren't projected on, so their neighbours' counts and shares take in part of that weight.", "The d shell of Sc is wide enough to take in part of the neighbours' states, so its weight in the filled states and at the Fermi level can be too high."], "values": {"filled_shells": {"Sc 3d": {"electrons_per_atom": 1.8, "centre_eV": -3.26, "lower_mark_eV": -6.2, "upper_mark_eV": -1.0}, "Rh 4d": {"electrons_per_atom": 8.4, "centre_eV": -3.24, "lower_mark_eV": -5.0, "upper_mark_eV": -1.9}, "Ga 4s": {"electrons_per_atom": 1.2, "centre_eV": -7.77, "lower_mark_eV": -8.6, "upper_mark_eV": -2.6}, "Ga 4p": {"electrons_per_atom": 2.3, "centre_eV": -3.99, "lower_mark_eV": -5.8, "upper_mark_eV": -1.4}, "Ge 4s": {"electrons_per_atom": 1.4, "centre_eV": -10.09, "lower_mark_eV": -10.8, "upper_mark_eV": -4.5}, "Ge 4p": {"electrons_per_atom": 2.9, "centre_eV": -4.57, "lower_mark_eV": -6.0, "upper_mark_eV": -1.3}}, "states_at_the_fermi_level_per_eV_per_atom": 0.56, "mean_states_per_eV_per_atom_in_ranges_from_the_fermi_level": {"−1.5 to 0 eV": 0.25, "−0.3 to 0 eV": 0.35, "0 to 0.3 eV": 0.84, "0 to 1.5 eV": 0.59}, "shares_at_the_fermi_level_percent": {"Rh 4d": 59, "Sc 3d": 14, "Ge 4p": 11, "Ga 4p": 7, "Ge 4s": 1, "the rest": 8}, "states_at_the_fermi_level_per_eV_per_atom_of_its_element": {"Sc 3d": 0.31, "Rh 4d": 0.67, "Ga 4s": 0.004, "Ga 4p": 0.3, "Ge 4s": 0.026, "Ge 4p": 0.52}}, "structure": {"cell": {"a": 4.397, "c": 6.129}, "sites": [["Sc", "1a", 0, 0, 0], ["Sc", "1d", 0.5, 0.5, 0.5], ["Rh", "4i", 0, 0.5, 0.2491], ["Ga", "1b", 0, 0, 0.5], ["Ge", "1c", 0.5, 0.5, 0]], "relaxed_in": "r²SCAN", "starting_structure": "a guess, made by putting other elements into another crystal's structure, and relaxing or resizing it with learned potentials"}, "ground_state": {"method": "r²SCAN", "program": "our DFT code", "energy_above_hull_meV_per_atom": 24, "magnetic_order": "none"}, "notes_on_the_results": {"notes": ["Within 1.5 eV of the Fermi level the density of states, per eV and atom and averaged over about 0.1 eV, is highest (0.90) at +0.20 eV. It stays above half of that from −0.08 to +0.93 eV. Within 1.5 eV of the Fermi level it is lowest (0.087) at −0.70 eV."]}, "run_times": {"this_property": ["Our DFT code, r²SCAN single point with density of states (8 atoms, 384 k-points, 2,475-point k-mesh for the density of states): 14 s on 16 vCPUs (AMD EPYC)."]}}